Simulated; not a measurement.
{"reaction": "NH3 + SiF(OSiH3)3 → HF + Si(NH2)(OSiH3)3", "site": "SiF(OSiH3)3 stands for a fluoride. The surface is silica.", "what": "Exchange. It breaks H–N and Si–F, and makes H–F and Si–N.", "about": "In area-selective deposition, unwanted growth often starts at a few sites or flaws of the surface that should stay bare. This is one first reaction at such a site, of a precursor, a fragment of one, an inhibitor, a co-reactant or a by-product. The second reactant is a small molecule that stands for one site of a surface, and its other groups only cap the bonds that would go on into the solid. It's free in the gas, so it lacks the solid's stiffness, crowding and neighbouring sites, and a cap that bends round and binds can set a value or a trend. Each molecule is taken as a monomer, though some dimerise, as many of Al's do. The entropies and rates are those of two free molecules, so they don't give a chance of sticking to a surface. The reaction was listed by rule, so the same pair may react faster in another way, and its molecules may never have been made. A complex may be held by a cap, and needn't be the lowest. Formulas show which atoms were joined at the start, and no multiple bonds.", "method": {"program": "PySCF 2.15.1, in Gaussian basis sets with density fitting. Elements beyond Kr have scalar-relativistic core potentials, and lighter ones no relativity.", "search": "The learned potential OrbMol-v2 searched each molecule's shapes, conformers and spins. It sought the path from random guesses with the bonds half made, and by drawing the free molecules together, and followed each saddle down on both sides. Isomers of one complex are taken to interconvert freely.", "structures": "The lowest few forms of each molecule and the lowest path's saddles were relaxed in ωB97X-D3(BJ), in def2-TZVP with def2-SVP on C and H. So were that path's intermediates, and the reactants' complex and the deepest one where the potential binds them by over 34 kJ/mol, in one whole spin. That functional also gave the harmonic vibrations (by finite differences), the dipoles, the Mayer bond orders and the Hirshfeld charges, whose free atoms are spherical, spin-restricted Hartree–Fock ones.", "energies": "Single points on those structures in def2-TZVPD, with no counterpoise correction. ωB97M-V is the main method, and each molecule has the spin that is lowest in it. Open shells are unrestricted, and so is a singlet saddle, pair's complex or molecule with a partly filled d shell, where ωB97X-D3(BJ) finds that lower. Those states were tested for stability only in that functional, from which the others start. The d⁰ molecules of Cr, Ru and Os were tested too, unless a doubt says otherwise, but are taken as open shells only where all four functionals prefer that by 8 kJ/mol or more, since exact exchange favours it. Other singlet molecules are restricted and untested. r²SCAN has no exact exchange, and usually puts barriers too low. Spin–orbit coupling is left out, but for the levels of free O, OH and halogen atoms, which are from separate first-order PBE0 runs in our DFT code.", "CCSD(T)": "On restricted Hartree–Fock orbitals with a frozen core, in def2-TZVPP, plus MP2's change on going to def2-QZVPP. It isn't extrapolated to a complete basis. Transition metals' outer s and p shells, and the d shells of Ga to Br and In to I, are correlated in these valence bases with no counterpoise correction, which overbinds their saddles and complexes (by up to 26 kJ/mol, or 39%, in a few tests in MP2).", "thermal_terms": "Ideal gases at 1 bar, of rigid rotors with unscaled harmonic vibrations, each in one conformer. The entropy of modes under about 100 cm⁻¹ is damped by Grimme's formula. All the methods share these terms.", "rates": "Transition-state theory from the free reactants over each saddle, with Eckart's tunnelling. That is in series with their meeting, as hard spheres 5 Å across, and with the products' parting, by detailed balance with such a meeting (or for a single product, with its falling apart at kT/h). They're forward rates, in the limit of high pressure, with any complex in a steady state. An error of 10 kJ/mol changes one eightfold at 300 °C. The shared entropies' error can be tenfold too, and isn't in the spread."}, "known_errors": ["Against measurements on small molecules, ωB97M-V missed three of our five marks. Its reaction enthalpies are off by 7 kJ/mol on average (8%) in 27 cases with no transition metal, which passed, and by 20 (24%) in 14 with one, which missed. Its 16 rates of abstraction are off threefold on average, which passed. Its 12 other rates are off twentyfold, and their changes between like cases by 106%, which missed. The worst are its only two of transition metals: Ti(NMe2)4 with NH3 is ten million times too slow, for no known reason, and Fe(CO)4 with H2, which changes spin, 20,000 times too fast. Its 20 activation energies are off by 7 kJ/mol (42%), which missed. In that order CCSD(T), which lacks that Ti case, is off by 6%, 16%, elevenfold, eightfold and 21%. Four more cases have no calculated rate. Nearly all the rates are of silanes and germanes, and none is of Mo, W, Ru, Rh or Ir, nor of an exchange between centres, a silylation, an addition to an oxo or a transfer of O.", "In 47 random cases with a rate, most of them small, a separate search from other random starts gave one over ten times higher in 1 (2%), by 300,000 times, and over ten times lower in 2.", "DFT refines only the potential's lowest saddle for a stage, unless that fails. ", "No site's model was checked against a measurement on a surface. So a small difference between two sites may be chance."], "molecules": {"NH3": {"spin": "singlet", "reacting_bonds": ["H–N 1.01 Å, order 1.00"], "dipole_D": 1.7, "symmetry_number": 3}, "SiF(OSiH3)3": {"spin": "singlet", "reacting_bonds": ["Si–F 1.58 Å, order 1.22"], "charges_e": ["Si +0.63"], "dipole_D": 2.32, "symmetry_number": 3}, "HF": {"spin": "singlet", "reacting_bonds": ["H–F 0.93 Å, order 0.97"], "dipole_D": 1.9, "symmetry_number": 1}, "Si(NH2)(OSiH3)3": {"spin": "singlet", "reacting_bonds": ["Si–N 1.70 Å, order 1.31"], "charges_e": ["Si +0.58"], "dipole_D": 1.16, "symmetry_number": 1}}, "reaction_enthalpy_at_298_K_kJ_mol": {"ωB97M-V": 81.4, "PW6B95-D3(BJ)": 84.6, "PBE0-D3(BJ)": 78.0, "r²SCAN-D4": 86.1, "CCSD(T)": 83.7, "range": "8.1 kJ/mol, 10% of their mean size", "signs": "agree"}, "of_which_zero_point_kJ_mol": -5.2, "reaction_entropy_at_298_K_J_mol_K": 6.2, "ωB97M-V_reaction_free_energy_at_1_bar_kJ_mol": {"100 °C": 79.1, "200 °C": 78.2, "300 °C": 77.1, "400 °C": 75.8}, "paths": [{"whole_spin": "singlet", "tries": 200, "path": "The lowest found. A lower one may exist.", "stages": [{"saddle_between": "the reactants' complex and the products' complex, by descents on the potential, whose saddle is like this one", "imaginary_mode_cm-1": "220i", "enthalpy_over_the_free_reactants_at_298_K_kJ_mol": {"ωB97M-V": 85.9, "PW6B95-D3(BJ)": 88.2, "PBE0-D3(BJ)": 84.6, "r²SCAN-D4": 83.1, "CCSD(T)": 102.0, "range": "18.9 kJ/mol, 21% of their mean size", "signs": "agree"}, "of_which_zero_point_kJ_mol": 10.8, "entropy_at_298_K_J_mol_K": -169.2, "parting": ["H–N 1.08 Å, order 0.78", "Si–F 2.37 Å, order 0.24"], "forming": ["H–F 1.49 Å, order 0.19", "Si–N 1.85 Å, order 0.89"], "charge_on_the_first_reactants_atoms_e": 0.35, "structure_Å": "N 0.00 0.00 0.00; H 0.66 -0.62 0.47; H 0.12 -0.08 -1.01; H -1.02 -0.15 0.31; F -2.04 0.71 0.99; Si 0.07 1.74 0.61; O 1.60 2.09 0.17; Si 2.45 3.50 0.05; H 1.80 4.57 0.85; H 2.51 3.91 -1.38; H 3.82 3.26 0.55; O 0.03 1.76 2.21; Si -1.15 1.39 3.33; H -2.40 2.16 3.15; H -0.53 1.81 4.62; H -1.37 -0.08 3.42; O -0.88 2.69 -0.28; Si -2.54 2.79 -0.47; H -3.26 3.03 0.80; H -3.06 1.65 -1.25; H -2.70 4.00 -1.31"}], "lowest_complexes_found": [{"what": "the products' complex", "enthalpy_over_the_free_reactants_at_298_K_kJ_mol": {"ωB97M-V": 39.7, "PW6B95-D3(BJ)": 42.4, "PBE0-D3(BJ)": 33.7, "r²SCAN-D4": 38.2, "range": "8.7 kJ/mol, 23% of their mean size", "signs": "agree"}, "entropy_at_298_K_J_mol_K": -138.7, "parting": ["H–N 1.64 Å, order 0.15", "Si–F 3.16 Å, order 0.08"], "forming": ["H–F 0.97 Å, order 0.83", "Si–N 1.74 Å, order 1.14"], "charge_on_the_first_reactants_atoms_e": 0.15}]}], "rates": {"°C": [100, 200, 300, 400], "log10_rate_constant_cm3_per_molecule_and_s": {"ωB97M-V": [-27.2, -24.4, -22.5, -21.2], "PW6B95-D3(BJ)": [-27.5, -24.6, -22.7, -21.4], "PBE0-D3(BJ)": [-27.0, -24.3, -22.4, -21.1], "r²SCAN-D4": [-26.8, -24.1, -22.3, -21.0], "CCSD(T)": [-29.4, -26.2, -24.0, -22.4], "range": [2.6, 2.1, 1.7, 1.4]}, "ωB97M-V_log10_chance_per_collision": [-17.9, -15.2, -13.4, -12.1], "ωB97M-V_limited_at_300_°C_by": "a saddle", "ωB97M-V_tunnelling_factor_at_the_highest_saddle": [1.0, 1.0, 1.0, 1.0]}, "run_times": ["search over shapes, conformers and spins, with the learned potential OrbMol-v2, 4 runs (2 to 19 atoms): 12 to 65 s each on 4 vCPUs (AMD EPYC, Intel Xeon).", "ωB97X-D3(BJ) relaxations and vibrations, and single points in four functionals, in PySCF, 2 runs (2 to 4 atoms): 10 to 16 s each on 4 vCPUs (AMD EPYC).", "ωB97X-D3(BJ) relaxations and vibrations, and single points in four functionals, in PySCF, 2 runs (17 to 19 atoms): 857 to 1,183 s each on 16 vCPUs (AMD EPYC).", "search for a reaction's path, with the learned potential OrbMol-v2, 2 runs (21 atoms): 734 to 968 s each on 16 vCPUs (AMD EPYC).", "ωB97X-D3(BJ) saddle search and vibrations, and single points in four functionals, in PySCF (21 atoms): 1,730 s on 16 vCPUs (AMD EPYC).", "ωB97X-D3(BJ) relaxation of a complex, its vibrations, and single points in four functionals, in PySCF (21 atoms): 1,588 s on 16 vCPUs (AMD EPYC).", "CCSD(T) in a triple-zeta basis, and MP2 in that and a quadruple-zeta one, in PySCF, 3 runs (17 to 21 atoms): 2,219 to 4,259 s each on 32 vCPUs (AMD EPYC).", "CCSD(T) in a triple-zeta basis, and MP2 in that and a quadruple-zeta one, in PySCF, 2 runs (2 to 4 atoms): 4 to 8 s each on 4 vCPUs (AMD EPYC)."]}